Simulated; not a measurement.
{"series": "Adsorption of SiHx on Si(100)-(2×1), with one H on each dimer atom", "what_changes": "the number of H", "about": "These values are gathered from the members' own records, and the series may have further members that aren't given here. A pair of members is compared in the methods that have both. The methods disagree on it if two put it in opposite orders, each by more than any stated margin, and it's otherwise too close to tell if one is within that margin. Signs are counted likewise. A percentage is null where the mean size is within the margin. Agreement between methods doesn't show that they're right.", "quantities": [{"quantity": "adsorption energy, in eV", "methods_and_checks": ["Plane-wave PAW DFT, with one adsorbate in a periodic slab's cell. A learned potential proposed the poses, r²SCAN+rVV10 relaxed the best, and the other functionals took its lowest structure, which they relaxed again on metals and left as it was elsewhere, so another form may be lower in them. Each value is for the lowest structure found in which the adsorbate stays whole, counted from the clean slab and the free adsorbate, and is negative for binding. A member that reacted in every start, or in effect in its lowest structure, is missing. Reactions weren't searched for and no barrier was calculated, so a member with no remark on a lower product may be only metastable too. Members can also differ in their cell, as each one's coverage shows, and unlike surfaces in their slab's thickness and in how fully they're ended."], "members": [{"member": "SiH2", "note": "0.8 per nm²; Si bonded to the surface's H at 1.63 Å; the search also met a lower product of a reaction, at -3.25 eV in r²SCAN+rVV10; its class is unchecked against measurements", "r²SCAN+rVV10": -1.22, "rev-vdW-DF2": -1.12, "RPBE-D3": -1.07, "HSE06-D3": -1.28, "ωB97M-V": -0.94}, {"member": "SiH3", "note": "0.8 per nm²; Si bonded to the surface's Si at 2.35 Å, with 1 Si–Si bond of the slab opened; its class is unchecked against measurements", "r²SCAN+rVV10": -0.76, "rev-vdW-DF2": -0.76, "RPBE-D3": -0.76, "HSE06-D3": -0.93, "ωB97M-V": -0.79}, {"member": "SiH4", "note": "0.8 per nm²; no bond to the surface; its class is unchecked against measurements", "r²SCAN+rVV10": -0.19, "rev-vdW-DF2": -0.2, "RPBE-D3": -0.18, "HSE06-D3": -0.3, "ωB97M-V": -0.27}], "agreement": {"margin": 0.05, "all methods": {"on_each_member's_sign": {"agree": 3, "disagree": 0}, "on_each_pair's_order": {"agree": 3, "disagree": 0}}, "rev-vdW-DF2 against r²SCAN+rVV10": {"on_each_member's_sign": {"agree": 3, "disagree": 0}, "on_each_pair's_order": {"agree": 3, "disagree": 0}, "mean_difference": 0.03, "mean_absolute_difference_as_percent_of_the_mean_size": 5.1, "mean_absolute_difference_in_changes_between_members_as_percent_of_their_mean_size": 10.7}, "RPBE-D3 against r²SCAN+rVV10": {"on_each_member's_sign": {"agree": 3, "disagree": 0}, "on_each_pair's_order": {"agree": 3, "disagree": 0}, "mean_difference": 0.0533, "mean_absolute_difference_as_percent_of_the_mean_size": 7.4, "mean_absolute_difference_in_changes_between_members_as_percent_of_their_mean_size": 14.6}, "HSE06-D3 against r²SCAN+rVV10": {"on_each_member's_sign": {"agree": 3, "disagree": 0}, "on_each_pair's_order": {"agree": 3, "disagree": 0}, "mean_difference": -0.113, "mean_absolute_difference_as_percent_of_the_mean_size": 15.7, "mean_absolute_difference_in_changes_between_members_as_percent_of_their_mean_size": 10.7}, "ωB97M-V against r²SCAN+rVV10": {"on_each_member's_sign": {"agree": 3, "disagree": 0}, "on_each_pair's_order": {"agree": 3, "disagree": 0}, "mean_difference": 0.0567, "mean_absolute_difference_as_percent_of_the_mean_size": 18.0, "mean_absolute_difference_in_changes_between_members_as_percent_of_their_mean_size": 35.0}}}]}